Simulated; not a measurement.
{"formula": "SrGeOS2", "space_group": "P2_12_12_1", "property": "infrared spectrum", "method": {"name": "r²SCAN, from the harmonic vibrations at Γ and the Born charges", "program": "dft", "known_error": "In our tests of r²SCAN on 200 measured infrared and Raman lines of 41 crystals, half of the frequencies were within 1.6% and nine in ten within 7%, soft ones worst, but no intensity was compared with a measurement."}, "notes": ["By symmetry, the optical modes are 15A, seen in Raman spectra alone; and 14B1 + 14B2 + 14B3, seen in both Raman and infrared spectra.", "Only a few kinds of bond are examined in naming a mode's motion, so it may also stretch others.", "The lines are at their harmonic, transverse frequencies. Stability away from Γ wasn't calculated. Intensities are areas, averaged over directions and for a mole of the formula as it's written. A relative one has the largest as 100, and is null where symmetry forbids the line. Brackets give the direction of the field that is absorbed. Only the main shares of the kinetic energy are given.", "The remaining notes are on the crystal's structure and ground state.", "The gap in r²SCAN is typically 20 to 30% too narrow, by our tests."], "values": {"infrared_active_lines": 42, "strongest_line_cm-1": 744, "its_intensity_km_per_mol": 409, "total_intensity_km_per_mol": 2229, "highest_polar_longitudinal_frequency_cm-1": 834, "lines": [{"frequency_cm-1": 44, "symmetry": "B2 (∥ b)", "relative_intensity": 2, "raman_active": true, "kinetic_energy": "Sr 66%, S 30%"}, {"frequency_cm-1": 48, "symmetry": "B1 (∥ c)", "relative_intensity": 0, "raman_active": true, "kinetic_energy": "Sr 49%, Ge 25%, S 20%"}, {"frequency_cm-1": 54, "symmetry": "A", "relative_intensity": null, "raman_active": true, "kinetic_energy": "Ge 33%, Sr 26%, S 22%"}, {"frequency_cm-1": 66, "symmetry": "A", "relative_intensity": null, "raman_active": true, "kinetic_energy": "Sr 59%, S 25%"}, {"frequency_cm-1": 67, "symmetry": "B1 (∥ c)", "relative_intensity": 0, "raman_active": true, "kinetic_energy": "Sr 78%, S 16%"}, {"frequency_cm-1": 74, "symmetry": "B3 (∥ a)", "relative_intensity": 1, "raman_active": true, "kinetic_energy": "S 46%, Sr 37%, Ge 16%"}, {"frequency_cm-1": 78, "symmetry": "B2 (∥ b)", "relative_intensity": 1, "raman_active": true, "kinetic_energy": "Sr 81%"}, {"frequency_cm-1": 81, "symmetry": "A", "relative_intensity": null, "raman_active": true, "kinetic_energy": "Sr 54%, Ge 23%, S 20%"}, {"frequency_cm-1": 84, "symmetry": "B3 (∥ a)", "relative_intensity": 7, "raman_active": true, "kinetic_energy": "Sr 42%, Ge 22%, S 19%"}, {"frequency_cm-1": 92, "symmetry": "B2 (∥ b)", "relative_intensity": 1, "raman_active": true, "kinetic_energy": "Ge 61%, S 18%"}, {"frequency_cm-1": 96, "symmetry": "B1 (∥ c)", "relative_intensity": 9, "raman_active": true, "kinetic_energy": "Sr 43%, Ge 36%"}, {"frequency_cm-1": 104, "symmetry": "A", "relative_intensity": null, "raman_active": true, "kinetic_energy": "Sr 63%, S 33%"}, {"frequency_cm-1": 110, "symmetry": "B3 (∥ a)", "relative_intensity": 0, "raman_active": true, "kinetic_energy": "Sr 61%, S 32%"}, {"frequency_cm-1": 114, "symmetry": "A", "relative_intensity": null, "raman_active": true, "kinetic_energy": "Sr 52%, S 35%"}, {"frequency_cm-1": 120, "symmetry": "B1 (∥ c)", "relative_intensity": 9, "raman_active": true, "kinetic_energy": "S 71%, Sr 24%"}, {"frequency_cm-1": 126, "symmetry": "B2 (∥ b)", "relative_intensity": 5, "raman_active": true, "kinetic_energy": "S 75%, Sr 18%"}, {"frequency_cm-1": 130, "symmetry": "B3 (∥ a)", "relative_intensity": 4, "raman_active": true, "kinetic_energy": "Sr 55%, S 29%"}, {"frequency_cm-1": 139, "symmetry": "A", "relative_intensity": null, "raman_active": true, "kinetic_energy": "S 43%, O 41%, Sr 15%"}, {"frequency_cm-1": 142, "symmetry": "B2 (∥ b)", "relative_intensity": 4, "raman_active": true, "kinetic_energy": "S 70%, Sr 23%"}, {"frequency_cm-1": 142, "symmetry": "B3 (∥ a)", "relative_intensity": 2, "raman_active": true, "kinetic_energy": "S 49%, Sr 25%, O 18%"}, {"frequency_cm-1": 143, "symmetry": "A", "relative_intensity": null, "raman_active": true, "kinetic_energy": "S 81%"}, {"frequency_cm-1": 144, "symmetry": "B1 (∥ c)", "relative_intensity": 0, "raman_active": true, "kinetic_energy": "S 76%"}, {"frequency_cm-1": 159, "symmetry": "B3 (∥ a)", "relative_intensity": 0, "raman_active": true, "kinetic_energy": "S 45%, Sr 25%, O 17%"}, {"frequency_cm-1": 166, "symmetry": "B2 (∥ b)", "relative_intensity": 11, "raman_active": true, "kinetic_energy": "Sr 44%, S 41%"}, {"frequency_cm-1": 168, "symmetry": "B1 (∥ c)", "relative_intensity": 5, "raman_active": true, "kinetic_energy": "S 71%, Sr 25%"}, {"frequency_cm-1": 182, "symmetry": "A", "relative_intensity": null, "raman_active": true, "kinetic_energy": "S 64%, O 16%"}, {"frequency_cm-1": 184, "symmetry": "B2 (∥ b)", "relative_intensity": 0, "raman_active": true, "kinetic_energy": "S 76%"}, {"frequency_cm-1": 190, "symmetry": "B3 (∥ a)", "relative_intensity": 9, "raman_active": true, "kinetic_energy": "S 68%, O 16%"}, {"frequency_cm-1": 193, "symmetry": "B1 (∥ c)", "relative_intensity": 11, "raman_active": true, "kinetic_energy": "S 79%"}, {"frequency_cm-1": 202, "symmetry": "A", "relative_intensity": null, "raman_active": true, "kinetic_energy": "S 61%, Ge 19%, O 18%"}, {"frequency_cm-1": 206, "symmetry": "B1 (∥ c)", "relative_intensity": 6, "raman_active": true, "kinetic_energy": "S 58%, Sr 26%"}, {"frequency_cm-1": 206, "symmetry": "B2 (∥ b)", "relative_intensity": 13, "raman_active": true, "kinetic_energy": "S 80%"}, {"frequency_cm-1": 206, "symmetry": "B3 (∥ a)", "relative_intensity": 9, "raman_active": true, "kinetic_energy": "S 63%, Ge 21%"}, {"frequency_cm-1": 218, "symmetry": "A", "relative_intensity": null, "raman_active": true, "kinetic_energy": "Ge 44%, S 43%"}, {"frequency_cm-1": 221, "symmetry": "B3 (∥ a)", "relative_intensity": 24, "raman_active": true, "kinetic_energy": "S 50%, Ge 34%"}, {"frequency_cm-1": 263, "symmetry": "B3 (∥ a)", "relative_intensity": 0, "raman_active": true, "kinetic_energy": "Ge 57%, S 36%"}, {"frequency_cm-1": 266, "symmetry": "A", "relative_intensity": null, "raman_active": true, "kinetic_energy": "Ge 58%, S 34%"}, {"frequency_cm-1": 275, "symmetry": "B1 (∥ c)", "relative_intensity": 8, "raman_active": true, "kinetic_energy": "Ge 71%"}, {"frequency_cm-1": 280, "symmetry": "B2 (∥ b)", "relative_intensity": 3, "raman_active": true, "kinetic_energy": "Ge 71%, S 15%"}, {"frequency_cm-1": 327, "symmetry": "B1 (∥ c)", "relative_intensity": 8, "raman_active": true, "kinetic_energy": "O 87%"}, {"frequency_cm-1": 332, "symmetry": "B2 (∥ b)", "relative_intensity": 10, "raman_active": true, "kinetic_energy": "O 87%"}, {"frequency_cm-1": 398, "symmetry": "B1 (∥ c)", "relative_intensity": 13, "raman_active": true, "kinetic_energy": "S 86%"}, {"frequency_cm-1": 399, "symmetry": "B2 (∥ b)", "relative_intensity": 30, "raman_active": true, "kinetic_energy": "S 84%, Ge 16%"}, {"frequency_cm-1": 429, "symmetry": "A", "relative_intensity": null, "raman_active": true, "kinetic_energy": "S 71%, Ge 22%"}, {"frequency_cm-1": 431, "symmetry": "B3 (∥ a)", "relative_intensity": 0, "raman_active": true, "kinetic_energy": "S 71%, Ge 20%"}, {"frequency_cm-1": 450, "symmetry": "A", "relative_intensity": null, "raman_active": true, "kinetic_energy": "S 64%, Ge 35%"}, {"frequency_cm-1": 451, "symmetry": "B1 (∥ c)", "relative_intensity": 28, "raman_active": true, "kinetic_energy": "S 62%, Ge 36%"}, {"frequency_cm-1": 454, "symmetry": "B2 (∥ b)", "relative_intensity": 20, "raman_active": true, "kinetic_energy": "S 63%, Ge 33%"}, {"frequency_cm-1": 473, "symmetry": "B3 (∥ a)", "relative_intensity": 12, "raman_active": true, "kinetic_energy": "S 62%, Ge 37%"}, {"frequency_cm-1": 508, "symmetry": "A", "relative_intensity": null, "raman_active": true, "kinetic_energy": "O 86%"}, {"frequency_cm-1": 510, "symmetry": "B3 (∥ a)", "relative_intensity": 0, "raman_active": true, "kinetic_energy": "O 85%"}, {"frequency_cm-1": 536, "symmetry": "B1 (∥ c)", "relative_intensity": 24, "raman_active": true, "kinetic_energy": "O 73%, Ge 26%"}, {"frequency_cm-1": 546, "symmetry": "B2 (∥ b)", "relative_intensity": 55, "raman_active": true, "kinetic_energy": "O 71%, Ge 27%"}, {"frequency_cm-1": 744, "symmetry": "A", "relative_intensity": null, "raman_active": true, "kinetic_energy": "O 90%", "motion": "stretches Ge–O"}, {"frequency_cm-1": 744, "symmetry": "B3 (∥ a)", "relative_intensity": 100, "raman_active": true, "kinetic_energy": "O 91%", "motion": "stretches Ge–O"}, {"frequency_cm-1": 813, "symmetry": "B1 (∥ c)", "relative_intensity": 51, "raman_active": true, "kinetic_energy": "O 93%", "motion": "stretches Ge–O"}, {"frequency_cm-1": 821, "symmetry": "B2 (∥ b)", "relative_intensity": 46, "raman_active": true, "kinetic_energy": "O 93%", "motion": "stretches Ge–O"}]}, "structure": {"cell": {"a": 4.69, "b": 8.106, "c": 12.205}, "sites": [["Sr", "4a", 0.1114, 0.0799, 0.1434], ["Ge", "4a", 0.2392, 0.3436, 0.5687], ["O", "4a", 0.022, 0.823, 0.0372], ["S", "4a", 0.0909, 0.4158, 0.0312], ["S", "4a", 0.1086, 0.2622, 0.7299]], "relaxed_in": "r²SCAN", "starting_structure": "a guess, made by putting other elements into another crystal's structure, and relaxing or resizing it with learned potentials"}, "ground_state": {"method": "r²SCAN", "program": "dft", "energy_above_hull_meV_per_atom": 0, "magnetic_order": "none"}, "notes_on_the_results": {"notes": ["The Born charges, as means over directions and each element's atoms, are 2.53 for Sr, 3.05 for Ge, −2.24 for O and −1.68 for S. A line's dipole needn't follow from the mean Born charges, since their principal values run from −3.53 to −1.19 for O and from −2.28 to −1.29 for S."]}, "run_times": {"this_property": ["r²SCAN DFPT Γ-point phonons, permittivity and Born charges with their ground state (20 atoms, 24 k-points, further k-points of its own for the field's response): 75 s on 16 vCPUs (AMD EPYC)."]}}